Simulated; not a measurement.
{"property": "segregation of a dopant, solute or vacancy to a planar fault", "host": "GaN", "host_structure": "wurtzite", "fault": "inversion domain boundary of the type IDB* on (1 0 -1 0)", "guest": "interstitial Na, at a charge of +1", "series": ["Interstitials at the inversion domain boundary of the type IDB* on (1 0 -1 0) in wurtzite GaN"], "definition": "A segregation energy is that of the cell with the guest at a site, less that with it at the reference, 5.5 Å from the fault's middle. A negative one means that the fault binds the guest. The two elements change places across the boundary, and one side is shifted by c/2, so that as built no like atoms bond. The cell has a uniform background of opposite charge, and no free carriers. The record is for this charge alone, which needn't be the stable one.", "method": "r²SCAN, with plane waves and PAW, in a fixed periodic cell of 288 sites, in which the faults lie 17 Å apart and the guest 9.6 Å from its images. The learned potential PET-MAD, which knows no charge, relaxed 41 starts, in the empty spheres and bonds near the fault and far from it. r²SCAN relaxed every atom from 18 starts, among them the potential's lowest forms, shaken and without symmetry. The plane waves faded out smoothly about a cutoff of 510 eV, with Gaussian smearing of 0.01 eV, and energies are taken to zero width. The k-mesh was 2×2×1, shifted off Γ. The DFT code's search for lower electronic states ran on each final structure, and included magnetic ones. HSE06 and PBEsol repeated the main sites as single points on r²SCAN's structures, at 480 and 480 eV. The structures were scaled by 1.000 for PBEsol, which brings the pure host to that functional's own volume. There is no spin–orbit coupling, and no vibration or temperature. Neighbours are listed out to 2.37 Å, or to 1.22 times the nearest one's distance if that is more.", "known_errors": "No segregation energy has been checked against a measurement. Wider or longer cells moved ten guests' energies by 0.003 eV (3%) on average, and at most by 0.019. A search with about three times the starts, and harder shakes, changed one of 32 cases drawn at random by over 0.01 eV: an interstitial H, by 0.08. None of those guests had a lone pair.", "segregation_energy_on_the_lowest_site_found_in_the_fault's_own_layers_eV": {"r2SCAN": -1.147, "HSE06": -1.146, "PBEsol": -1.123}, "agreement": "The methods agree on the sign. They span 0.024, or 2% of their mean size.", "sites": [{"height_ang": 0.0, "segregation_energy_eV": {"r2SCAN": -1.147, "HSE06": -1.146, "PBEsol": -1.123}, "r2SCAN": {"neighbours_ang": "2 N at 2.171, 2 Ga at 2.310, 4 N at 2.396, 4 Ga at 2.591", "bader_charge_e": 0.8, "gap_on_a_mesh_that_misses_the_band_edges_eV": 2.98}}, {"height_ang": 0.0, "segregation_energy_eV": {"r2SCAN": 0.407}, "r2SCAN": {"neighbours_ang": "4 N at 2.153, 4 Ga at 2.283, 2 N at 2.394, 2 Ga at 2.562", "bader_charge_e": 0.78, "gap_on_a_mesh_that_misses_the_band_edges_eV": 2.96}}, {"height_ang": -2.32, "segregation_energy_eV": {"r2SCAN": -0.684}, "r2SCAN": {"neighbours_ang": "1 N at 2.176, 2 N at 2.314, 2 N at 2.319, 3 Ga at 2.443, 2 Ga at 2.520", "bader_charge_e": 0.8, "gap_on_a_mesh_that_misses_the_band_edges_eV": 2.99}}, {"height_ang": -2.75, "segregation_energy_eV": {"r2SCAN": 0.018}, "r2SCAN": {"neighbours_ang": "1 N at 2.113, 2 N at 2.136, 2 Ga at 2.277, 1 Ga at 2.296, 2 N at 2.393, 1 N at 2.425, 2 Ga at 2.558", "bader_charge_e": 0.79, "gap_on_a_mesh_that_misses_the_band_edges_eV": 2.96}}, {"height_ang": 2.81, "segregation_energy_eV": {"r2SCAN": 0.034}, "r2SCAN": {"neighbours_ang": "1 N at 2.127, 2 N at 2.136, 1 Ga at 2.264, 2 Ga at 2.272, 2 N at 2.372, 1 N at 2.392, 1 Ga at 2.553, 2 Ga at 2.570", "bader_charge_e": 0.79, "gap_on_a_mesh_that_misses_the_band_edges_eV": 2.97}}, {"height_ang": -5.55, "role": "the reference", "stands_at_eV": 0.0, "r2SCAN": {"neighbours_ang": "3 N at 2.131, 3 Ga at 2.275, 2 N at 2.389, 1 N at 2.410, 2 Ga at 2.564, 1 Ga at 2.574", "bader_charge_e": 0.79, "gap_on_a_mesh_that_misses_the_band_edges_eV": 2.98}}, {"height_ang": -8.29, "segregation_energy_eV": {"r2SCAN": 0.01}, "r2SCAN": {"neighbours_ang": "3 N at 2.131, 3 Ga at 2.274, 2 N at 2.391, 1 N at 2.410, 2 Ga at 2.562, 1 Ga at 2.574", "bader_charge_e": 0.79, "gap_on_a_mesh_that_misses_the_band_edges_eV": 2.98}}], "clean_fault_r2SCAN": {"energy_mJ_per_m2": 323, "expansion_along_the_normal_ang": 0.044, "volume_for_each_site_ang3": 11.41}, "perfect_crystal_r2SCAN": {"space_group": "P6_3mc (186)", "unstrained_cell_to_which_the_indices_refer": {"a_ang": 3.184, "b_ang": 3.184, "c_ang": 5.184, "alpha": 90.0, "beta": 90.0, "gamma": 120.0}, "bulk_modulus_at_fixed_shape_and_sites_GPa": 197, "unstrained_gap_eV": 2.37}, "structures_r2SCAN": {"about": "The atoms are those nearest the guest, in Å from it, with z along the fault's normal.", "cell_ang": [[9.551, 0.0, 0.0], [0.0, 10.369, 0.0], [0.0, 0.0, 33.174]], "at_a_height_of_0.0_ang": ["Na 0.000 0.000 0.000", "N 0.000 1.002 1.926", "N 0.000 -1.002 -1.926", "Ga 0.000 1.036 -2.065", "Ga 0.000 -1.036 2.065", "N 1.552 1.552 -0.959", "N -1.553 1.552 -0.959", "N 1.553 -1.552 0.959", "N -1.553 -1.552 0.959", "Ga 1.626 1.719 1.056", "Ga 1.626 -1.719 -1.056", "Ga -1.626 1.719 1.056", "Ga -1.626 -1.719 -1.056"], "at_the_reference": ["Na 0.000 0.000 0.000", "N 0.000 -1.018 -1.871", "N 1.619 -1.016 0.946", "N -1.619 -1.016 0.946", "Ga 1.742 1.033 1.034", "Ga -1.742 1.033 1.034", "Ga 0.000 1.031 -2.029", "N 1.577 1.553 -0.901", "N -1.577 1.553 -0.901", "N 0.000 1.557 1.839", "Ga 1.650 -1.716 -0.952", "Ga -1.649 -1.716 -0.952", "Ga 0.000 -1.715 1.920"]}, "run_times": ["r²SCAN relaxation of the perfect crystal, in the DFT code (4 atoms): 12 s on 8 vCPUs (AMD EPYC).", "a search of a boundary's structures on the learned potential PET-MAD (48 atoms): 48 s on 16 vCPUs (AMD EPYC).", "r²SCAN relaxation of a fault, with single points of it and of the perfect crystal, in the DFT code (48 atoms): 442 s on 16 vCPUs (AMD EPYC).", "a search of a guest's sites and forms on the learned potential PET-MAD (288 atoms): 946 s on 16 vCPUs (AMD EPYC).", "r²SCAN runs of the wide cell without a guest, in the DFT code, 2 runs (288 atoms): 28 to 311 s each on 16 vCPUs (AMD EPYC, Intel Xeon).", "r²SCAN relaxation and single point of a guest at one site, in the DFT code, 18 runs (289 atoms): 542 to 2,160 s each on 16 vCPUs (AMD EPYC, Intel Xeon).", "HSE06 single points on r²SCAN's structures, in the DFT code (289 atoms): 64 s on one H100.", "PBEsol search for the perfect crystal's volume, in the DFT code (4 atoms): 4 s on 8 vCPUs (AMD EPYC).", "PBEsol single points on r²SCAN's structures, in the DFT code, 2 runs (289 atoms): 205 to 243 s each on 16 vCPUs (AMD EPYC)."]}